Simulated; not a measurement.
{"formula": "Mg2Ir2Ge", "space_group": "C2/c", "property": "orbital make-up of the electronic states", "method": {"name": "r²SCAN, with Löwdin's projections of the states", "program": "our DFT code", "known_error": "In our tests on 61 crystals, our DFT code and VASP agreed within 0.05 eV on a centre and 1 point on a share nine times in ten, but another choice of orbitals often changes a share by 10 to 60% of itself, and typically moves a centre by 0.1 eV, or by 0.3 for an early metal's d and 0.7 for a metal's p."}, "notes": ["Our DFT code projects the states on free atoms' orbitals, made orthogonal by Löwdin's method, and our own script averages over energy, so counts and shares are approximate.", "A shell's centre is the mean energy of the middle 80% of its filled states, over all its element's atoms, and its marks are the means around their 10% and 90% points. Its count includes its share of the bonds, so a formally empty shell has one too.", "Energies are from the Fermi level, and states are counted down to −12 eV, or −17 for Ge 4s and Ge 4p. A shell may have gaps between its marks, so its centre is a mean and needn't be a level. Weight in a distant band can pull a mark far out, and the centre too.", "Densities of states are of both spins, and are converged to about 5%, except beside narrow peaks and in dips. Those at the Fermi level are averaged over about 0.1 eV, so beside a steep edge they take in its tail.", "The rest of the states lies in shells that aren't named, such as most elements' outer s, or in no orbital, as between the atoms. Most metals' empty p shells aren't projected on, so their neighbours' counts and shares take in part of that weight.", "These states are calculated without spin–orbit coupling, which would split Ir 5d."], "values": {"filled_shells": {"Ir 5d": {"electrons_per_atom": 8.4, "centre_eV": -2.81, "lower_mark_eV": -4.9, "upper_mark_eV": -1.0}, "Ge 4s": {"electrons_per_atom": 1.5, "centre_eV": -9.38, "lower_mark_eV": -10.8, "upper_mark_eV": -3.1}, "Ge 4p": {"electrons_per_atom": 3.1, "centre_eV": -4.26, "lower_mark_eV": -6.4, "upper_mark_eV": -1.2}}, "states_at_the_fermi_level_per_eV_per_atom": 0.15, "mean_states_per_eV_per_atom_in_ranges_from_the_fermi_level": {"−1.5 to 0 eV": 0.52, "−0.3 to 0 eV": 0.34, "0 to 0.3 eV": 0.17, "0 to 1.5 eV": 0.34}, "shares_at_the_fermi_level_percent": {"Ir 5d": 54, "Ge 4p": 18, "Ge 4s": 1, "the rest": 27}, "states_at_the_fermi_level_per_eV_per_atom_of_its_element": {"Ir 5d": 0.2, "Ge 4s": 0.01, "Ge 4p": 0.13}}, "structure": {"cell": {"a": 9.616, "b": 5.21, "c": 7.226, "beta": 103.15}, "sites": [["Mg", "8f", 0.1475, 0.1405, 0.1489], ["Ir", "8f", 0.1346, 0.3489, 0.512], ["Ge", "4e", 0, 0.6075, 0.25]], "relaxed_in": "r²SCAN", "starting_structure": "a guess, made by putting other elements into a known structure and scaling its cell"}, "ground_state": {"method": "r²SCAN", "program": "our DFT code", "energy_above_hull_meV_per_atom": 5, "magnetic_order": "none"}, "notes_on_the_results": {"notes": ["Within 1.5 eV of the Fermi level the density of states, per eV and atom and averaged over about 0.1 eV, is highest (0.92) at the lower end of that range. Within 1.5 eV of the Fermi level it is lowest (0.12) at +0.05 eV."]}, "run_times": {"this_property": ["Our DFT code, r²SCAN single point with density of states (10 atoms, 320 k-points, 2,250-point k-mesh for the density of states): 65 s on 16 vCPUs (Intel Xeon)."]}}